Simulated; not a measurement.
{"formula": "CaBi4Si3O13", "space_group": "P6_3", "property": "band gap", "method": {"name": "HSE06, without phonons or spin–orbit coupling, but for the values that name the coupling", "program": "dft", "known_error": "In our tests on 56 compounds of Tl, Pb or Bi, HSE06 without spin–orbit coupling missed the measured gap by 0.5 eV on average, and was usually too wide."}, "notes": ["HSE06's band edges were sought on its k-mesh, at points where the ground state's bands lie at or near their edges, and where its own levels pointed to a narrower gap. So a place that symmetry doesn't fix is usually taken from those bands, and is only rough.", "The change that spin–orbit coupling makes to the gap is from HSE06 made self-consistent with it.", "HSE06's band edges weren't searched for again with the coupling, so its gap with that may really be narrower.", "In our tests on 16 gaps under 4 eV, HSE06 with the coupling was 0.2 eV narrower than measured on average, and it can be 1 eV narrower in an ionic crystal.", "Coordinates of k are in the reciprocal axes of the conventional cell."], "caution": "The crystal's structure or ground state is in some doubt; see the notes after the results.", "structure": {"cell": {"a": 9.638, "c": 7.073}, "sites": [["Ca", "2b", "1/3", "2/3", -0.0031], ["Bi", "2b", "1/3", "2/3", 0.4762], ["Bi", "6c", 0.0167, 0.2409, 0.7284], ["Si", "6c", 0.0259, 0.6194, 0.7608], ["O", "2a", 0, 0, 0.1712], ["O", "6c", 0.0759, 0.7428, 0.9411], ["O", "6c", 0.0928, 0.7469, 0.5828], ["O", "6c", 0.1272, 0.5265, 0.7651], ["O", "6c", 0.1649, 0.5032, 0.2512]], "relaxed_in": "r²SCAN", "starting_structure": "a guess, made by putting other elements into another crystal's structure, and relaxing or resizing it with learned potentials"}, "values": {"band_gap_eV": 4.72, "gap_type": "indirect", "valence_top_at": "near k = (0.44, 0.06, 0.39)", "conduction_bottom_at": "M", "least_direct_gap_eV": 4.89, "least_direct_gap_at": "M", "band_gap_with_spin_orbit_eV": 4.02, "least_direct_gap_with_spin_orbit_eV": 4.1}, "ground_state": {"method": "r²SCAN", "program": "dft", "energy_above_hull_meV_per_atom": 9, "band_gap_eV": 3.99, "band_gap_with_spin_orbit_eV": 3.28, "magnetic_order": "none"}, "notes_on_the_results": {"notes": ["The remaining notes are on the crystal's structure and ground state.", "The ground state's band edges weren't searched for again with spin–orbit coupling, so its gap with that may be too wide."]}, "run_times": {"this_property": ["HSE06 single point with band energies, 2 runs (42 atoms, 12 k-points): 78 s (bands at 2 k-points) and 1.9 min (bands at 5 k-points) on 16 vCPUs (AMD EPYC).", "HSE06+SOC single point with band energies (42 atoms, 12 k-points, bands at 2 k-points): 6.3 min on 32 vCPUs (AMD EPYC).", "Together these used 4.2 vCPU-hours."]}}